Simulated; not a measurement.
{"capacitor": "A film of tetragonal (P4mm) BaTiO₃ (001), 17 cation planes thick, ending in BaO, at the polar bulk's lattice, between Rh(001) electrodes", "model": "It's a periodic stack at 0 K, which starts as one domain with abrupt, coherent interfaces, though the search may move their outermost anions. One slab of the electrode joins the film's top to the next image's bottom, which shorts the capacitor. The cell's area is 15.7 Å², each plane has 1 of the film's cations, and the electrodes are strained onto it. All but three planes at each face of the film move sideways as one, so in its middle the octahedra can't tilt, nor the film polarise in its plane. Each electrode is centred on the fourfold axis of a simple perovskite's cell, and the stack is held to whatever symmetry it has.", "method": "Plane-wave PAW DFT in VASP 6.6.1 at 520 eV, with 6 irreducible k-points, Gaussian smearing of 0.15 eV and no spin. For each face the learned potential PET-MAD proposed structures, from the registries that keep a simple perovskite's fourfold axis, at one orientation of the electrode. Where it found several low ones, they were ranked by three DFT steps each, in a film of 9 cation planes whose middle was held as in the bulk. The whole stack's atoms and its third cell vector were then relaxed in r²SCAN+rVV10, with PET-MAD proposing the steps. Every other method is a single point on that structure. A barrier is the distance from the Fermi level to the film's band edge, extrapolated to its outermost cations along the straight line of the electrostatic potential at its middle's atoms, whose slope is the field. In a polar (001) fluorite that line is fitted with a tail from each face, which falls to 31% a plane, so its field is the one that the middle would have without the faces' distortions. r²SCAN+rVV10's edges are those of a crystal that repeats the film's middle, on a Γ-centred mesh and without spin–orbit coupling. Each other method's edges are those, moved by its difference from r²SCAN+rVV10 in the bulk. r²SCAN+rVV10, PBEsol, LDA and RPBE, whose gaps are too small, are each self-consistent in the whole stack, as is TASK, whose gap is wider. The values with HSE06's edges keep r²SCAN+rVV10's potential and Fermi level in the stack. Here HSE06 is also self-consistent in the whole stack, electrode included, on a coarser mesh of 3 irreducible k-points, of 4×4, with its exact exchange on 2×2. Its difference from r²SCAN+rVV10 on that mesh is added to r²SCAN+rVV10's values on the usual one. A hybrid isn't reliable in metals, so neither HSE06 value is a reference for the other. As a second code, Quantum ESPRESSO 7.5 repeats PBEsol on the same structure and k-points, with PseudoDojo's norm-conserving pseudopotentials at 84 Ry.", "known_errors": "These ideal interfaces miss our marks against measured ones, which are rough, oxidised and full of defects. Our 52 barriers with HSE06's edges are a mean of 0.6 eV (28%) off, counting three that we couldn't calculate as wholly wrong, and their changes between electrodes 0.47 eV (94%), with 71% of signs right. In GaN the Fermi level always came out too near the valence band, by up to 1.2 eV. In our own tests, HSE06 in the whole stack differed from its edges alone by a mean of 0.15 eV, and by up to 0.7 (25%). An electrode twice as thick moved two stacks' barriers by up to 0.07 eV (3%), and Quantum ESPRESSO matched VASP's PBEsol barriers to a mean of 0.01 eV (under 1%). Faces of nearly the same energy can have very different barriers, and the search can miss a lower one. Between HfO₂, Hf₀.₅Zr₀.₅O₂ and ZrO₂ on one electrode, beyond the usual shift between those films, 30% of the barriers differed by over 0.25 eV (14% of their mean), and the worst by 2.5 eV, which can reverse the change on switching. So such a difference may come from the face that was found, and not from the film or electrode.", "numerical_checks": "The relaxation took 6 DFT points, and left a largest force of 0.014 eV/Å. A single point with spin ended with no moment over 0.05 µB. A finer k-mesh moves PBEsol's barriers by up to 0.019 eV (1.0% of its gap), and the voltage across the film from 0.352 to 0.323 V (by 8%).", "doubts": ["Some of these results are doubtful; see the notes after them."], "the_film's_bulk": {"lattice": "stress-free", "atoms_in_its_cell": 5, "that_cell's_r²SCAN+rVV10_edges_A": [3.965, 3.965, 4.061], "angles_deg": [90.0, 90.0, 90.0], "gaps_eV": {"r²SCAN+rVV10": 2.23, "PBEsol": 1.83, "LDA": 1.78, "RPBE": 1.91, "TASK": 2.62, "HSE06": 3.33}, "the_polar_phase's_r²SCAN+rVV10_polarisation_across_the_film_uC_per_cm2": 34.4, "its_PBEsol_optical_permittivity": 5.65}, "the_electrodes": {"crystal": "fcc Rh", "face": "Rh(001)", "r²SCAN+rVV10_bulk_a_b_c_A": [3.795, 3.795, 3.795], "principal_strains_to_fit_the_film_percent": [4.5, 4.5], "atomic_planes": 5, "atoms_in_its_first_plane": {"Rh": 2}}, "outcome_polarised_upwards": "It stays polar, with 109% of the bulk's polarisation across its middle.", "barriers_at_the_bottom_and_top_eV": {"HSE06's edges on r²SCAN+rVV10's line-up": {"for_electrons": [0.75, 1.13], "for_holes": [2.59, 2.21]}, "r²SCAN+rVV10": {"for_electrons": [0.36, 0.73], "for_holes": [1.87, 1.5]}, "PBEsol": {"for_electrons": [0.23, 0.59], "for_holes": [1.6, 1.25]}, "LDA": {"for_electrons": [0.19, 0.5], "for_holes": [1.6, 1.28]}, "RPBE": {"for_electrons": [0.28, 0.62], "for_holes": [1.64, 1.3]}, "TASK": {"for_electrons": [0.48, 0.84], "for_holes": [2.15, 1.79]}, "HSE06 in the whole stack": {"for_electrons": [0.91, 1.3], "for_holes": [2.43, 2.04]}, "PBEsol in Quantum ESPRESSO": {"for_electrons": [0.23, 0.61], "for_holes": [1.6, 1.22]}}, "upward_field_in_the_film_MV_per_cm": {"r²SCAN+rVV10": 1.2, "PBEsol": 1.1, "LDA": 1.0, "RPBE": 1.0, "TASK": 1.1, "HSE06 in the whole stack": 1.2, "PBEsol in Quantum ESPRESSO": 1.2}, "barriers_on_the_coarser_mesh_eV": {"r²SCAN+rVV10": {"for_electrons": [0.36, 0.7], "for_holes": [1.87, 1.54]}, "HSE06": {"for_electrons": [0.91, 1.26], "for_holes": [2.43, 2.07]}}, "notes_on_the_results": {"doubts": ["In this stack, in PBEsol, LDA and RPBE a band edge at a face is within 0.3 eV of the Fermi level or past it, which may pin those methods there.", "The whole stack's exact exchange is on a halved mesh. "]}, "run_times": ["search for an interface's structure with the learned potential PET-MAD, 2 runs (27 atoms): 28 s each on 8 vCPUs (AMD EPYC).", "first relaxation of a capacitor with the learned potential PET-MAD, 3 runs (32 to 52 atoms): 10 to 13 s each on 8 vCPUs (AMD EPYC).", "PBEsol single points of a capacitor, and of a crystal that repeats its film's middle, in Quantum ESPRESSO (52 atoms): 1,035 s on 32 vCPUs (Intel Xeon)."]}